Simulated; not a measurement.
{"material": "Fm-3m Co₂FeAl(100) on I-4 ZnAl₂Se₄(100)", "family": "metals on semiconductors and insulators", "design": {"substrate": "ZnAl2Se4", "film": "Co2FeAl", "fit": 1}, "method": "One abrupt interface between two stoichiometric slabs in vacuum, at 0 K, with the film strained to the substrate. Indices are on the axes of each space group's standard setting. Each crystal was relaxed beforehand in r²SCAN+rVV10 in VASP. The learned potential PET-MAD ranked its faces and endings, and with D3 chose the arrangement, and but for magnetic metals and some other magnets set the film's thinning and inner displacements and each slab's far face, which DFT holds as they are. r²SCAN+rVV10 in our DFT code (PAW, 480 eV, dipole correction) relaxed up to 6 Å on each side of the interface, and the same atoms of each slab alone, for up to three pairs of endings. The values are those of the pair with the highest work of separation less the cost of its two cuts, which is the potential's less what the bare slabs gain in DFT. Band edges are those of the unstrained bulk crystals in HSE06, plus any spin–orbit shift from r²SCAN in VASP, lined up by the atoms' potentials in each slab's middle, and followed to the interface along any field there.", "check_against_measurements": {"summary": "The barriers were compared with published measurements on 249 pairs, whatever face was measured and with a pair's two barriers related by its measured gap, and were 0.45 eV off for electrons and 0.53 for holes (root mean square), with the largest misses on wide gaps. Their differences between two substrates under one metal beat predicting none, though for electrons only narrowly without the gaps of over 5 eV, but those between two metals on one substrate didn't: they were 0.44 eV off against 0.38, though 70% of those measured at 0.2 eV or more had the right sign. The works were compared with those of 62 pairs, mostly from liquid drops on ceramics or glass and then raised by 28% (the median by which the solid metals' calculated surface energies exceed their liquids' measured surface tensions), and were 0.76 J/m² too high on average, most of all on nitrides, SiC and diamond, and their differences were worse than predicting none (1.04 against 0.54 J/m²). The dipole is unchecked. Where two metals' barriers were calculated to differ by 0.65 eV or more, the measured difference was typically a third of that, so a ranking of metals is the calculation's, and may not hold in real contacts. The 25 electron barriers that were calculated at 0.6 eV or less, with 1.5 eV or more for holes, were 0.5 eV too low on average. About a fifth of the library was added after this comparison: most of its magnets, ordered alloys and semimetals, every crystal of over 24 atoms, and those with Pr, Nd or a noble gas. Eleven electron barriers with those metals, seven of them Cr's, were then 0.77 eV off, or 0.43 without Cr on BN, which was 2.2 eV too low. Three more were stopped unfinished.", "properties": {"electron barrier": {"bar": "missed, with an error in a change of substrate of 0.63 eV, against a bar of 0.40 and 1.31 for predicting no change", "least_change_taken_as_resolved": "0.65 eV"}, "hole barrier": {"bar": "missed, with an error in a change of substrate of 0.80 eV, against a bar of 0.40 and 1.71 for predicting no change", "least_change_taken_as_resolved": "0.8 eV"}}, "failed": {"a barrier's change between two metals on one substrate": "an error of 0.44 eV, against a bar of 0.40 and 0.38 for predicting no change", "work of separation": "an error in a change of 1.04 J/m², against a bar of 0.45 and 0.54 for predicting no change"}}, "known_limit": "Against measurements of liquid metals on crystals with a gap, this method's works of separation did worse than predicting no change. They are those of ideal, clean faces, and can be many times the measured ones, above all on diamond, SiC and nitrides. Our DFT code often warns that a k-mesh, which is shifted off Γ, lacks the crystal's symmetry. For 107 bulk crystals with that warning, the HSE06 gaps were within 0.1 eV of VASP's. Its effect on the slabs is untested.", "warnings": ["Nothing tests how far the two crystals would react in time, or whether this interface could be grown. Other faces, endings or oxygen contents can give very different values."], "caution": "Some of these results are doubtful; see the notes after them.", "substrate": {"formula": "ZnAl2Se4", "space_group": "I-4", "lattice_lengths_A": [5.543, 5.543, 10.852], "face": "(100)", "cells_in_the_ending": 1, "outer_planes_before_relaxing": "Se₂, ZnAl₂ at 1.5 Å, Se₄ at 2.8 Å (the cut goes through a plane of Se₄, and leaves it partly filled, with Se₂)", "on_the_relaxed_bare_face": "each element's outermost atom lies at a depth of 0.0 Å for Se, 1.3 Å for Al and 1.8 Å for Zn", "hse06_gap_eV": 3.23, "r2scan_rvv10_gap_without_spin_orbit_coupling_eV": 2.89, "spin_orbit_coupling_included": true, "bare_ionisation_energy_eV": 7.28, "bare_electron_affinity_eV": 4.05}, "film": {"formula": "Co2FeAl", "space_group": "Fm-3m", "lattice_lengths_A": [5.644, 5.644, 5.644], "face": "(100)", "cells_in_the_ending": 1, "outer_planes_before_relaxing": "Co₂, FeAl at 1.4 Å, Co₂ at 2.8 Å", "on_the_relaxed_bare_face": "each element's outermost atom lies at a depth of 0.0 Å for Co, 1.6 Å for Al and 1.6 Å for Fe", "note": "The lattice lengths are the unstrained crystal's, and the bare levels the strained film's.", "bare_work_function_eV": 4.18}, "fit": "4 cells of Co₂FeAl(100) on 1 of ZnAl₂Se₄(100), with [001] along [010], in 60.2 Å² and 129 atoms; the film is strained by −1.8% and −3.9% in the plane and +3.1% along its normal", "values": {"electron_barrier_eV": 1.78, "hole_barrier_eV": 1.45, "work_of_separation_J_per_m2": 1.68, "shortest_distance_across_A": 2.26, "interface_dipole_eV": -1.65}, "standard_errors": {}, "definitions": {"electron_barrier_eV": "The substrate's conduction edge less the Fermi level.", "hole_barrier_eV": "The Fermi level less the substrate's valence edge.", "work_of_separation_J_per_m2": "The energy to part the interface into two relaxed slabs, with the film still strained.", "shortest_distance_across_A": "The shortest distance between an atom of the substrate and one of the film.", "interface_dipole_eV": "How far joining raises the film's levels against the substrate's, from where a common vacuum level puts them."}, "search": ["the learned potential PET-MAD, with D3's dispersion, relaxed 32 placings of 2 pairs of endings, and has a work of separation of 1.77 J/m² for this one", "ZnAl₂Se₄ ends, before relaxing and in one cell of its face, in Se₂, ZnAl₂ at 1.5 Å, Se₄ at 2.8 Å (the cut goes through a plane of Se₄, and leaves it partly filled, with Se₂)", "Co₂FeAl ends, before relaxing and in one cell of its face, in Co₂, FeAl at 1.4 Å, Co₂ at 2.8 Å", "the potential has no spin, and was given Ni in place of Co and Cr in place of Fe", "in the search, ferromagnetic Co₂FeAl kept its bulk's structure throughout"], "other_endings": ["in the same DFT with Co₂FeAl ending in FeAl, Co₂ at 1.4 Å, FeAl at 2.8 Å, which ranks 0.83 J/m² behind: electron barrier 1.31 eV, hole barrier 1.92 eV, dipole −1.19 eV and work of separation 0.87 J/m², with a bare work function of 4.17 eV for Co₂FeAl and Fe–Zn nearest across (its joined cell's furthest atom, of Zn, moved 0.87 Å)"], "bonding": "shortest distance across 2.26 Å (Co–Se, the film's atom first); contacts within 1.17 times their covalent radii and 0.7 Å of both atoms' shortest: Co–Se 13.3 per nm² at 2.26–2.43 Å, Co–Al 8.3 per nm² at 2.38–2.81 Å, Co–Zn 5.0 per nm² at 2.39–2.79 Å, Fe–Se 3.3 per nm² at 2.67–2.73 Å", "structure": {"cell_A": [[5.543, 0.0, 0.0], [0.0, 10.852, 0.0], [0.0, 0.0, 48.0]], "symbols": "Se Se Zn Al Al Se Se Se Se Zn Al Al Se Se Se Se Zn Al Al Se Se Se Se Zn Al Al Se Se Se Se Zn Al Al Se Se Se Se Zn Al Al Se Se Se Se Zn Al Al Se Se Fe Al Co Co Fe Al Co Co Fe Al Co Co Fe Al Co Co Fe Al Co Co Fe Al Co Co Fe Al Co Co Fe Al Co Co Fe Al Co Co Fe Al Co Co Fe Al Co Co Fe Al Co Co Fe Al Co Co Fe Al Co Co Fe Al Co Co Fe Al Co Co Fe Al Co Co Fe Al Co Co Fe Al Co Co Fe Al Co Co", "substrate_atoms": 49, "positions_from_the_learned_potential_A": [[1.46, 1.28, 7.25], [4.11, 4.14, 7.37], [0.35, 0.46, 9.09], [5.17, 4.98, 9.19], [2.74, 2.65, 8.6], [4.13, 6.88, 10.14], [1.45, 9.42, 10.2], [1.42, 3.95, 10.26], [4.1, 1.47, 10.29], [2.76, 5.45, 11.64], [2.79, 10.84, 11.61], [0.01, 8.15, 11.63], [1.37, 1.41, 12.94], [4.23, 3.99, 12.99], [4.08, 9.42, 13.03], [1.4, 6.86, 13.08], [0.0, 0.0, 14.4], [5.54, 5.43, 14.4], [2.77, 2.71, 14.4], [4.14, 6.86, 15.71], [1.46, 9.42, 15.76], [1.31, 3.99, 15.8], [4.17, 1.43, 15.86], [2.77, 5.43, 17.17], [2.77, 0.0, 17.17], [0.0, 8.14, 17.17], [1.37, 1.43, 18.48], [4.23, 3.99, 18.54], [4.08, 9.42, 18.57], [1.4, 6.86, 18.63], [0.0, 0.0, 19.94], [0.0, 5.43, 19.94], [2.77, 2.71, 19.94], [4.1, 6.84, 21.25], [1.39, 9.33, 21.23], [1.32, 4.01, 21.37], [4.2, 1.42, 21.37], [2.72, 5.46, 22.78], [2.77, 10.75, 22.57], [5.47, 8.14, 22.7], [1.53, 1.3, 23.93], [4.46, 4.35, 24.08], [4.06, 9.44, 24.07], [1.22, 6.95, 24.35], [2.12, 8.89, 25.91], [4.85, 6.07, 25.95], [3.32, 2.42, 24.9], [1.85, 3.68, 26.35], [4.72, 0.93, 26.29], [1.94, 3.61, 40.75], [4.71, 3.61, 40.75], [0.56, 2.25, 39.29], [0.56, 4.96, 39.29], [4.71, 3.61, 37.84], [1.94, 3.61, 37.84], [0.56, 4.96, 36.38], [0.56, 2.25, 36.38], [1.94, 3.61, 34.93], [4.71, 3.61, 34.93], [0.56, 2.25, 33.47], [0.56, 4.96, 33.47], [4.71, 3.61, 32.02], [1.94, 3.61, 32.02], [0.56, 4.96, 30.56], [0.56, 2.25, 30.56], [1.94, 3.61, 29.11], [4.71, 3.61, 29.11], [0.56, 2.25, 27.65], [0.56, 4.96, 27.65], [1.94, 9.03, 40.75], [4.71, 9.03, 40.75], [0.56, 7.68, 39.29], [0.56, 10.39, 39.29], [4.71, 9.03, 37.84], [1.94, 9.03, 37.84], [0.56, 10.39, 36.38], [0.56, 7.68, 36.38], [1.94, 9.03, 34.93], [4.71, 9.03, 34.93], [0.56, 7.68, 33.47], [0.56, 10.39, 33.47], [4.71, 9.03, 32.02], [1.94, 9.03, 32.02], [0.56, 10.39, 30.56], [0.56, 7.68, 30.56], [1.94, 9.03, 29.11], [4.71, 9.03, 29.11], [0.56, 7.68, 27.65], [0.56, 10.39, 27.65], [4.71, 6.32, 40.75], [1.94, 6.32, 40.75], [3.33, 4.96, 39.29], [3.33, 7.68, 39.29], [1.94, 6.32, 37.84], [4.71, 6.32, 37.84], [3.33, 7.68, 36.38], [3.33, 4.96, 36.38], [4.71, 6.32, 34.93], [1.94, 6.32, 34.93], [3.33, 4.96, 33.47], [3.33, 7.68, 33.47], [1.94, 6.32, 32.02], [4.71, 6.32, 32.02], [3.33, 7.68, 30.56], [3.33, 4.96, 30.56], [4.71, 6.32, 29.11], [1.94, 6.32, 29.11], [3.33, 4.96, 27.65], [3.33, 7.68, 27.65], [4.71, 0.89, 40.75], [1.94, 0.89, 40.75], [3.33, 10.39, 39.29], [3.33, 2.25, 39.29], [1.94, 0.89, 37.84], [4.71, 0.89, 37.84], [3.33, 2.25, 36.38], [3.33, 10.39, 36.38], [4.71, 0.89, 34.93], [1.94, 0.89, 34.93], [3.33, 10.39, 33.47], [3.33, 2.25, 33.47], [1.94, 0.89, 32.02], [4.71, 0.89, 32.02], [3.33, 2.25, 30.56], [3.33, 10.39, 30.56], [4.71, 0.89, 29.11], [1.94, 0.89, 29.11], [3.33, 10.39, 27.65], [3.33, 2.25, 27.65]], "relaxed_positions_A": [[1.46, 1.28, 7.25], [4.11, 4.14, 7.37], [0.35, 0.46, 9.09], [5.17, 4.98, 9.19], [2.74, 2.65, 8.6], [4.13, 6.88, 10.14], [1.45, 9.42, 10.2], [1.42, 3.95, 10.26], [4.1, 1.47, 10.29], [2.76, 5.45, 11.64], [2.79, 10.84, 11.61], [0.01, 8.15, 11.63], [1.37, 1.41, 12.94], [4.23, 3.99, 12.99], [4.08, 9.42, 13.03], [1.4, 6.86, 13.08], [0.0, 0.0, 14.4], [5.54, 5.43, 14.4], [2.77, 2.71, 14.4], [4.14, 6.86, 15.71], [1.46, 9.42, 15.76], [1.31, 3.99, 15.8], [4.17, 1.43, 15.86], [2.77, 5.43, 17.17], [2.77, 0.0, 17.17], [0.0, 8.14, 17.17], [1.37, 1.43, 18.48], [4.23, 3.99, 18.54], [4.08, 9.42, 18.57], [1.4, 6.86, 18.63], [0.0, 0.0, 19.94], [0.0, 5.43, 19.94], [2.77, 2.71, 19.94], [4.1, 6.84, 21.26], [1.43, 9.36, 21.25], [1.32, 4.0, 21.37], [4.21, 1.44, 21.38], [2.78, 5.39, 22.78], [2.75, 10.83, 22.61], [5.5, 8.14, 22.68], [1.51, 1.31, 24.05], [4.46, 4.23, 24.11], [4.15, 9.53, 24.04], [1.2, 6.87, 24.29], [2.55, 8.5, 25.68], [4.91, 5.89, 25.97], [3.23, 2.45, 25.12], [1.88, 3.92, 26.53], [4.73, 0.91, 26.5], [2.03, 3.66, 40.87], [4.8, 3.66, 40.87], [0.64, 2.3, 39.41], [0.64, 5.01, 39.41], [4.8, 3.66, 37.96], [2.03, 3.66, 37.96], [0.64, 5.01, 36.5], [0.64, 2.3, 36.5], [2.03, 3.66, 35.05], [4.8, 3.66, 35.05], [0.64, 2.3, 33.59], [0.64, 5.01, 33.59], [4.79, 3.65, 32.13], [2.02, 3.65, 32.13], [0.62, 5.01, 30.7], [0.63, 2.29, 30.64], [2.0, 3.68, 29.24], [4.75, 3.67, 29.16], [0.63, 2.31, 27.74], [0.56, 5.16, 27.88], [2.03, 9.08, 40.87], [4.8, 9.08, 40.87], [0.64, 7.73, 39.41], [0.64, 10.44, 39.41], [4.8, 9.08, 37.96], [2.03, 9.08, 37.96], [0.64, 10.44, 36.5], [0.64, 7.73, 36.5], [2.03, 9.08, 35.05], [4.8, 9.08, 35.05], [0.64, 7.73, 33.59], [0.64, 10.44, 33.59], [4.8, 9.1, 32.15], [2.03, 9.1, 32.15], [0.64, 10.44, 30.65], [0.64, 7.74, 30.73], [2.05, 9.05, 29.21], [4.84, 9.05, 29.2], [0.81, 7.7, 27.56], [0.7, 10.3, 27.7], [4.8, 6.37, 40.87], [2.03, 6.37, 40.87], [3.41, 5.01, 39.41], [3.41, 7.73, 39.41], [2.03, 6.37, 37.96], [4.8, 6.37, 37.96], [3.41, 7.73, 36.5], [3.41, 5.01, 36.5], [4.8, 6.37, 35.05], [2.03, 6.37, 35.05], [3.41, 5.01, 33.59], [3.41, 7.73, 33.59], [2.03, 6.37, 32.15], [4.79, 6.37, 32.16], [3.43, 7.75, 30.72], [3.41, 5.01, 30.69], [4.81, 6.4, 29.3], [2.02, 6.42, 29.31], [3.36, 5.23, 27.79], [3.59, 7.6, 27.63], [4.8, 0.95, 40.87], [2.03, 0.95, 40.87], [3.41, 10.44, 39.41], [3.41, 2.3, 39.41], [2.03, 0.95, 37.96], [4.8, 0.95, 37.96], [3.41, 2.3, 36.5], [3.41, 10.44, 36.5], [4.8, 0.95, 35.05], [2.03, 0.95, 35.05], [3.41, 10.44, 33.59], [3.41, 2.3, 33.59], [2.02, 0.94, 32.12], [4.8, 0.94, 32.13], [3.4, 2.29, 30.65], [3.42, 10.43, 30.65], [4.78, 0.91, 29.17], [2.03, 0.93, 29.14], [3.34, 10.24, 27.71], [3.33, 2.36, 27.68]], "largest_force_eV_per_A": 0.037}, "notes_on_the_results": {"warnings": ["ZnAl₂Se₄'s bare levels, and so the dipole, are those of its partly filled plane, and may be far from a real surface's. So may the line-up, where the crystals hardly bond.", "The joined cell has rearranged, moving an atom of Zn in ZnAl₂Se₄ by 3.5 Å, and another search could end elsewhere.", "The crystals have begun to react or mix, and the values include that. These atoms have lost at least half of their shortest bonds to their own crystal, and are bonded to the other: 1 Se of ZnAl₂Se₄ (from Al to Co) and 1 Se of ZnAl₂Se₄ (from Zn to Co)."]}, "run_times": ["structure search with the learned potential PET-MAD and D3 (129 atoms): 290 s on 16 vCPUs (AMD EPYC).", "r²SCAN+rVV10 potentials and edges of a bulk crystal in our DFT code (7 atoms): 7 s on 16 vCPUs (AMD EPYC).", "HSE06 band edges of a bulk crystal in our DFT code (7 atoms): 12 s on 16 vCPUs (AMD EPYC).", "r²SCAN+rVV10 relaxation of a slab in our DFT code, 6 runs (49 to 129 atoms): 32 to 3,817 s each on 16 vCPUs (AMD EPYC).", "r²SCAN+rVV10 single point of a slab in our DFT code, 2 runs (129 atoms): 548 to 561 s each on 60 vCPUs (Intel Xeon).", "r²SCAN+rVV10 single point of a slab in our DFT code, 3 runs (49 to 80 atoms): 90 to 205 s each on 16 vCPUs (AMD EPYC, Intel Xeon)."]}